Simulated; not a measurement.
{"title": "On GaN(0001), with three F for every four top Ga atoms, one Ga atom takes 3 H in exchange for the surface's halide", "sort": "ligand exchange", "series": [{"series": "On fluorides and fluorinated surfaces, a metal atom takes 3 H in exchange for the surface's halide", "what_changes": "the surface", "here": "GaN(0001), with three F for every four top Ga atoms"}, {"series": "On GaN(0001), with three F for every four top Ga atoms, one Ga atom takes 3 of an anionic ligand in exchange for the surface's halide", "what_changes": "the ligand", "here": "H"}, {"series": "On GaN(0001), with three F for every four top Ga atoms, one Ga atom takes one H after another", "what_changes": "their number", "here": 3}, {"series": "On fluorides and fluorinated surfaces, a metal atom takes as many H as its valence", "what_changes": "the surface", "here": "GaN(0001), with three F for every four top Ga atoms"}], "method": "The structures were to be converged with r²SCAN+rVV10 on a slab, in the DFT code, after any search for them with a learned potential.", "no_result": "In 144 relaxations, from the site as it was prepared, the potential found no minimum for the Ga atom with 3 H on it, or for a state on the way to it. Most often a ligand broke up or bonded to another atom than a metal's.", "run_times": ["r²SCAN+rVV10 relaxation, with the learned potential PET-MAD choosing the steps (152 atoms): 86 s on 16 vCPUs (Intel Xeon).", "r²SCAN+rVV10 single point, with a search for lower electronic states (152 atoms): 97 s on 16 vCPUs (AMD EPYC).", "search for low forms with the learned potential PET-MAD and D3(BJ), 3 runs (152 atoms): 720 to 3,338 s each on 16 vCPUs (Intel Xeon).", "rev-vdW-DF2 single point, with a search for lower electronic states (152 atoms): 170 s on 16 vCPUs (Intel Xeon).", "RPBE single point, with a search for lower electronic states (152 atoms): 164 s on 16 vCPUs (Intel Xeon).", "HSE06-D3(BJ) single point, with a search for lower electronic states (152 atoms): 371 s on 16 vCPUs (AMD EPYC).", "ωB97M-V single point, with a search for lower electronic states (152 atoms): 1,435 s on 16 vCPUs (Intel Xeon).", "search for a molecule's low forms with the learned potential OrbMol-v2, 4 runs (2 to 5 atoms): 13 to 16 s each on 8 vCPUs (AMD EPYC).", "r²SCAN+rVV10 relaxation of a molecule in the DFT code, with the learned potential OrbMol-v2 choosing the steps, 4 runs (2 to 5 atoms): 10 to 37 s each on 16 vCPUs (AMD EPYC).", "r²SCAN+rVV10 single point of a molecule in the DFT code, with a search for lower electronic states, 4 runs (2 to 5 atoms): 32 to 86 s each on 8 vCPUs (AMD EPYC).", "rev-vdW-DF2 single point of a molecule in the DFT code, with a search for lower electronic states, 4 runs (2 to 5 atoms): 16 to 39 s each on 8 vCPUs (AMD EPYC).", "RPBE single point of a molecule in the DFT code, with a search for lower electronic states, 4 runs (2 to 5 atoms): 8 to 12 s each on 8 vCPUs (AMD EPYC).", "HSE06-D3(BJ) single point of a molecule in the DFT code, with a search for lower electronic states, 4 runs (2 to 5 atoms): 19 to 42 s each on 8 vCPUs (AMD EPYC).", "ωB97M-V single point of a molecule in the DFT code, with a search for lower electronic states, 4 runs (2 to 5 atoms): 66 to 215 s each on 8 vCPUs (AMD EPYC)."]}